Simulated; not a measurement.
{"property": "segregation of a dopant, solute or vacancy to a planar fault", "host": "ZnO", "host_structure": "wurtzite", "fault": "inversion domain boundary of the type IDB* on (1 0 -1 0)", "guest": "Ca on a site of Zn, neutral", "series": ["Guests on sites of Zn at the inversion domain boundary of the type IDB* on (1 0 -1 0) in wurtzite ZnO"], "definition": "A segregation energy is that of the cell with the guest at a site, less that with it at the reference, 7.5 Å from the fault's middle. A negative one means that the fault binds the guest. The two elements change places across the boundary, and one side is shifted by c/2, so that as built no like atoms bond. The record is for this charge alone, which needn't be the stable one.", "method": "r²SCAN, with plane waves and PAW, in a fixed periodic cell of 288 sites, in which the faults lie 17 Å apart and the guest 9.7 Å from its images. The learned potential PET-MAD, which knows no charge, relaxed 24 starts, with the guest or its neighbours pushed off each site. r²SCAN relaxed every atom, from each ideal site, shaken and without symmetry. The plane waves faded out smoothly about a cutoff of 540 eV, with Gaussian smearing of 0.01 eV, and energies are taken to zero width. The k-mesh was 2×2×1, shifted off Γ. The DFT code's search for lower electronic states ran on each final structure, and included magnetic ones. HSE06 and PBEsol repeated the main sites as single points on r²SCAN's structures, at 510 and 510 eV. The structures were scaled by 0.999 for PBEsol, which brings the pure host to that functional's own volume. There is no spin–orbit coupling, and no vibration or temperature. Neighbours are listed out to 2.40 Å, or to 1.22 times the nearest one's distance if that is more.", "known_errors": "No segregation energy has been checked against a measurement. Wider or longer cells moved ten guests' energies by 0.003 eV (3%) on average, and at most by 0.019. A search with about three times the starts, and harder shakes, changed one of 32 cases drawn at random by over 0.01 eV: an interstitial H, by 0.08. None of those guests had a lone pair.", "segregation_energy_on_the_site_nearest_the_fault's_middle_eV": {"r2SCAN": -0.092, "HSE06": -0.073, "PBEsol": -0.085}, "agreement": "The methods agree on the sign. They span 0.019, or 23% of their mean size.", "sites": [{"height_ang": -0.99, "segregation_energy_eV": {"r2SCAN": -0.092, "HSE06": -0.073, "PBEsol": -0.085}, "r2SCAN": {"without_the_guest": {"neighbours_ang": "2 O at 1.951, 1 O at 1.969, 1 O at 2.029", "bader_charge_e": 1.29}, "neighbours_ang": "2 O at 2.175, 1 O at 2.188, 1 O at 2.297", "move_off_the_site_ang": 0.27, "bader_charge_e": 1.54, "gap_on_a_mesh_that_misses_the_band_edges_eV": 2.12}}, {"height_ang": -1.89, "segregation_energy_eV": {"r2SCAN": 0.052, "HSE06": 0.057, "PBEsol": 0.049}, "r2SCAN": {"without_the_guest": {"neighbours_ang": "2 O at 1.952, 2 O at 1.980", "bader_charge_e": 1.3}, "neighbours_ang": "2 O at 2.161, 1 O at 2.194, 1 O at 2.211", "move_off_the_site_ang": 0.04, "bader_charge_e": 1.54, "gap_on_a_mesh_that_misses_the_band_edges_eV": 2.12}}, {"height_ang": -3.77, "segregation_energy_eV": {"r2SCAN": -0.006}, "r2SCAN": {"without_the_guest": {"neighbours_ang": "2 O at 1.969, 2 O at 1.976", "bader_charge_e": 1.29}, "neighbours_ang": "2 O at 2.179, 1 O at 2.194, 1 O at 2.211", "move_off_the_site_ang": 0.07, "bader_charge_e": 1.54, "gap_on_a_mesh_that_misses_the_band_edges_eV": 2.12}}, {"height_ang": -4.7, "segregation_energy_eV": {"r2SCAN": 0.003}, "r2SCAN": {"without_the_guest": {"neighbours_ang": "3 O at 1.970, 1 O at 1.979", "bader_charge_e": 1.29}, "neighbours_ang": "2 O at 2.180, 1 O at 2.189, 1 O at 2.212", "move_off_the_site_ang": 0.04, "bader_charge_e": 1.54, "gap_on_a_mesh_that_misses_the_band_edges_eV": 2.12}}, {"height_ang": -6.57, "segregation_energy_eV": {"r2SCAN": 0.0}, "r2SCAN": {"without_the_guest": {"neighbours_ang": "3 O at 1.970, 1 O at 1.978", "bader_charge_e": 1.29}, "neighbours_ang": "2 O at 2.180, 1 O at 2.189, 1 O at 2.212", "move_off_the_site_ang": 0.06, "bader_charge_e": 1.54, "gap_on_a_mesh_that_misses_the_band_edges_eV": 2.12}}, {"height_ang": -7.5, "role": "the reference", "stands_at_eV": 0.0, "r2SCAN": {"without_the_guest": {"neighbours_ang": "3 O at 1.970, 1 O at 1.979", "bader_charge_e": 1.29}, "neighbours_ang": "2 O at 2.180, 1 O at 2.188, 1 O at 2.212", "move_off_the_site_ang": 0.06, "bader_charge_e": 1.54, "gap_on_a_mesh_that_misses_the_band_edges_eV": 2.12}}], "relaxation_volume_at_the_reference_from_the_cell's_pressure_r2SCAN_ang3": 8.8, "clean_fault_r2SCAN": {"energy_mJ_per_m2": 167, "expansion_along_the_normal_ang": 0.059, "volume_for_each_site_ang3": 11.85}, "perfect_crystal_r2SCAN": {"space_group": "P6_3mc (186)", "unstrained_cell_to_which_the_indices_refer": {"a_ang": 3.236, "b_ang": 3.236, "c_ang": 5.212, "alpha": 90.0, "beta": 90.0, "gamma": 120.0}, "bulk_modulus_at_fixed_shape_and_sites_GPa": 150, "unstrained_gap_eV": 1.26}, "structures_r2SCAN": {"about": "The atoms are those nearest the guest, in Å from it, with z along the fault's normal.", "cell_ang": [[9.707, 0.0, 0.0], [0.0, 10.423, 0.0], [0.0, 0.0, 33.743]], "at_a_height_of_-0.99_ang": ["Ca 0.000 0.000 0.000", "O -1.816 0.426 -1.120", "O 1.816 0.426 -1.120", "O 0.000 -0.270 2.171", "O 0.000 -2.297 -0.017", "O 0.000 2.765 -0.050", "Zn 0.000 -2.255 1.946", "Zn -1.691 2.383 -1.035", "Zn 1.691 2.383 -1.035", "Zn 3.272 -0.271 -0.077", "Zn -3.272 -0.271 -0.077", "Zn -1.657 -0.289 -2.918", "Zn 1.657 -0.289 -2.918", "Zn -1.660 0.373 2.914", "Zn 1.660 0.373 2.914", "Zn -1.594 -2.896 -0.956", "Zn 1.594 -2.896 -0.956", "Zn 0.000 2.938 1.943"], "at_the_reference": ["Ca 0.000 0.000 0.000", "O 1.789 0.644 1.068", "O -1.789 0.644 1.068", "O 0.000 0.645 -2.090", "O 0.000 -2.212 0.008", "O 0.000 3.096 0.007", "Zn 0.000 2.600 -1.923", "Zn 1.664 2.599 0.982", "Zn -1.664 2.599 0.982", "Zn 3.271 -0.058 0.025", "Zn -3.271 -0.058 0.025", "Zn 1.639 -0.054 -2.870", "Zn -1.639 -0.054 -2.870", "Zn 0.000 -2.722 -1.880", "Zn 1.630 -2.724 0.959", "Zn -1.630 -2.724 0.959", "Zn 1.660 -0.052 2.880", "Zn -1.660 -0.052 2.880"]}, "run_times": ["r²SCAN relaxation of the perfect crystal, in the DFT code (4 atoms): 13 s on 8 vCPUs (AMD EPYC).", "a search of a boundary's structures on the learned potential PET-MAD (48 atoms): 48 s on 16 vCPUs (Intel Xeon).", "r²SCAN relaxation of a fault, with single points of it and of the perfect crystal, in the DFT code (48 atoms): 242 s on 16 vCPUs (AMD EPYC).", "a search of a guest's sites and forms on the learned potential PET-MAD (288 atoms): 103 s on 16 vCPUs (Intel Xeon).", "r²SCAN runs of the wide cell without a guest, in the DFT code, 2 runs (288 atoms): 15 to 182 s each on 16 vCPUs (AMD EPYC).", "r²SCAN relaxation and single point of a guest at one site, in the DFT code, 6 runs (288 atoms): 527 to 771 s each on 16 vCPUs (AMD EPYC, Intel Xeon).", "HSE06 single points on r²SCAN's structures, in the DFT code (288 atoms): 115 s on one H100.", "PBEsol search for the perfect crystal's volume, in the DFT code (4 atoms): 4 s on 8 vCPUs (AMD EPYC).", "PBEsol single points on r²SCAN's structures, in the DFT code, 3 runs (288 atoms): 550 to 594 s each on 16 vCPUs (AMD EPYC 9755, Intel Xeon 6975P-C)."]}